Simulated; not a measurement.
{"series": "Ni clusters on bare NiSi(010), in the setting Pnma, whose b is the shortest axis", "what_changes": "the number of atoms", "about": "These values are gathered from the members' own records, and the series may have further members that aren't given here. A pair of members is compared in the methods that have both. The methods disagree on it if two put it in opposite orders, each by more than any stated margin, and it's otherwise too close to tell if one is within that margin. Signs are counted likewise. A percentage is null where the mean size is within the margin. Agreement between methods doesn't show that they're right.", "quantities": [{"quantity": "energy per atom over the bulk metal, in eV", "methods_and_checks": ["Slab DFT in our DFT code, on the lowest flat and heaped clusters that a search with learned potentials and DFT found. Each semilocal method relaxed those, and any hybrid's or VASP's values are single points. A positive binding is a gain. One that breaks or much stretches a bond of the slab counts as reacted, and is used only where no other was found, or where most clusters react. A cluster is heaped if an atom sits on top of others, or stands over 1.2 Å above one and clearly further from the slab, so an upright one counts. Any other is called flat, and can be tilted, puckered or even three-dimensional. Either may be a saddle. This method missed our own marks against measurements. In r²SCAN+rVV10, dimers' binding on metals had a median error of 47% (0.09 eV; always guessing the measured median gives 34%), too strong in 6 of 14, with the right sign in 10 of 11 changes over 0.1 eV. Lone atoms' binding, nearly all on metals, had a median error of 26% (0.53 eV; always guessing the measured median gives 15%), too strong in 21 of 26, with the right sign in 48 of 62 changes over 0.1 eV. Whether the flat cluster of six is the lower gave the observed wetting in 50 of 59 pairs, and wrongly said 'wets' in 9 and 'does not wet' in 0, while guessing that metals alone are wetted gets 50. No nitride, silica or passivated face was among these. The search can miss a form's lowest cluster, and the slab, its mesh or a sheet's cell can be too small. A search of twice the effort from another seed, on 25 random pairs whose surface mostly stays intact, ended over 0.1 eV lower for 8 of 129 structures and as much higher for 1 (by at most 1.2 eV, or 11% of that one's binding against free atoms). It found 6 forms that the first hadn't, and missed 3. With a denser mesh (and a metal one layer thicker) or a wider sheet, the binding per atom of 12 clusters of four against free atoms moved by at most 0.09 eV (2%). Heaped less flat moved by at most 0.11 eV (10% of its mean size), but for one case whose new search missed the lowest heap, by 2.0 eV."], "members": [{"member": "2 atoms", "note": "The surface reacts, and a lower structure may well have been missed.", "r²SCAN+rVV10": -0.5, "RPBE": -0.56}, {"member": "3 atoms", "note": "The surface reacts, and a lower structure may well have been missed.", "r²SCAN+rVV10": -0.58, "RPBE": -0.66}], "agreement": {"margin": 0.04, "RPBE against r²SCAN+rVV10": {"on_each_member's_sign": {"agree": 2, "disagree": 0}, "on_each_pair's_order": {"agree": 1, "disagree": 0}, "mean_difference": -0.07, "mean_absolute_difference_as_percent_of_the_mean_size": 13.0, "mean_absolute_difference_in_changes_between_members_as_percent_of_their_mean_size": 25.0}}}]}